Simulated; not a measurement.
{"formula": "TaNb6", "space_group": "I4/mmm", "property": "orbital make-up of the electronic states", "method": {"name": "r²SCAN, with Löwdin's projections of the states", "program": "our DFT code", "known_error": "In our tests on 61 crystals, our DFT code and VASP agreed within 0.05 eV on a centre and 1 point on a share nine times in ten, but another choice of orbitals often changes a share by 10 to 60% of itself, and typically moves a centre by 0.1 eV, or by 0.3 for an early metal's d and 0.7 for a metal's p."}, "notes": ["Our DFT code projects the states on free atoms' orbitals, made orthogonal by Löwdin's method, and our own script averages over energy, so counts and shares are approximate.", "A shell's centre is the mean energy of the middle 80% of its filled states, over all its element's atoms, and its marks are the means around their 10% and 90% points. Its count includes its share of the bonds, so a formally empty shell has one too.", "Energies are from the Fermi level, and states are counted down to −17 eV. A shell may have gaps between its marks, so its centre is a mean and needn't be a level. Weight in a distant band can pull a mark far out, and the centre too.", "Densities of states are of both spins, and are converged to about 5%, except beside narrow peaks and in dips. Those at the Fermi level are averaged over about 0.1 eV, so beside a steep edge they take in its tail.", "The rest of the states lies in shells that aren't named, such as most elements' outer s, or in no orbital, as between the atoms. Most metals' empty p shells aren't projected on, so their neighbours' counts and shares take in part of that weight.", "These states are calculated without spin–orbit coupling, which would split Ta 5d."], "structure": {"cell": {"a": 3.3, "c": 23.161}, "sites": [["Ta", "2a", 0, 0, 0], ["Nb", "4e", 0, 0, 0.1428], ["Nb", "4e", 0, 0, 0.2857], ["Nb", "4e", 0, 0, 0.4282]], "relaxed_in": "r²SCAN", "starting_structure": "a guess, made by putting other elements into another crystal's structure, and relaxing or resizing it with learned potentials"}, "values": {"filled_shells": {"Ta 5d": {"electrons_per_atom": 3.9, "centre_eV": -1.67, "lower_mark_eV": -3.4, "upper_mark_eV": -0.3}, "Nb 4d": {"electrons_per_atom": 4.2, "centre_eV": -1.65, "lower_mark_eV": -3.3, "upper_mark_eV": -0.3}}, "states_at_the_fermi_level_per_eV_per_atom": 1.35, "mean_states_per_eV_per_atom_in_ranges_from_the_fermi_level": {"−1.5 to 0 eV": 1.53, "−0.3 to 0 eV": 1.76, "0 to 0.3 eV": 1.18, "0 to 1.5 eV": 0.63}, "shares_at_the_fermi_level_percent": {"Nb 4d": 74, "Ta 5d": 12, "the rest": 14}, "states_at_the_fermi_level_per_eV_per_atom_of_its_element": {"Ta 5d": 1.13, "Nb 4d": 1.17}}, "ground_state": {"method": "r²SCAN", "program": "our DFT code", "energy_above_hull_meV_per_atom": 2, "magnetic_order": "none"}, "notes_on_the_results": {"notes": ["Within 1.5 eV of the Fermi level the density of states, per eV and atom and averaged over about 0.1 eV, is highest (2.16) at −1.45 eV. It stays above half of that from −1.73 to +0.23 eV. Within 1.5 eV of the Fermi level it is lowest (0.36) at +1.35 eV."]}, "run_times": {"this_property": ["Our DFT code, r²SCAN single point with density of states (7 atoms, 11×11×11 k-mesh, 20×20×20 k-mesh for the density of states): 22 s on 16 vCPUs (AMD EPYC)."]}}